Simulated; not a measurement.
{"reaction": "Sc(N(CH3)2)3 + N2H4 → Sc(N(CH3)2)2(NH2NH) + HN(CH3)2", "what": "Protolysis in the gas: the NH2NH of N2H4 takes the place of N(CH3)2 on Sc, and that leaves with its H.", "about": "One reaction of two uncharged molecules in the gas. The first is a precursor for atomic layer or chemical vapour deposition, a fragment of one or the product of its earlier exchanges, and the other a co-reactant, etchant, by-product or radical that it may meet. Such reactions run where doses overlap, and are only analogues of those on a surface. The reaction was listed by rule, so the same pair may react faster in another way, and its molecules may never have been made. Each is taken as a monomer, though some, such as BH3 and many of Al's, dimerise. Formulas show which atoms are joined, and no multiple bonds.", "method": {"program": "PySCF 2.15.1, in Gaussian basis sets with density fitting. Elements beyond Kr have scalar-relativistic core potentials, and lighter ones no relativity.", "search": "The learned potential OrbMol-v2 searched each molecule's shapes, conformers and spins. It sought the path from random guesses with the bonds half made, and by drawing the free molecules together, and followed each saddle down on both sides. Isomers of one complex are taken to interconvert freely.", "structures": "The lowest few forms of each molecule and the lowest path's saddles were relaxed in ωB97X-D3(BJ), in def2-TZVP with def2-SVP on C and H. So were that path's intermediates, and the reactants' complex and the deepest one where the potential binds them by over 34 kJ/mol, in one whole spin. That functional also gave the harmonic vibrations (by finite differences), the dipoles, the Mayer bond orders and the Hirshfeld charges, whose free atoms are spherical, spin-restricted Hartree–Fock ones.", "energies": "Single points on those structures in def2-TZVPD, with no counterpoise correction. ωB97M-V is the main method, and each molecule has the spin that is lowest in it. Open shells are unrestricted, and so is a singlet saddle, pair's complex or molecule with a partly filled d shell, where ωB97X-D3(BJ) finds that lower. Those states were tested for stability only in that functional, from which the others start. The d⁰ molecules of Cr, Ru and Os were tested too, unless a doubt says otherwise, but are taken as open shells only where all four functionals prefer that by 8 kJ/mol or more, since exact exchange favours it. Other singlet molecules are restricted and untested. r²SCAN has no exact exchange, and usually puts barriers too low. Spin–orbit coupling is left out, but for the levels of free O, OH and halogen atoms, which are from separate first-order PBE0 runs in our DFT code.", "thermal_terms": "Ideal gases at 1 bar, of rigid rotors with unscaled harmonic vibrations, each in one conformer. The entropy of modes under about 100 cm⁻¹ is damped by Grimme's formula. All the methods share these terms.", "rates": "Transition-state theory from the free reactants over each saddle, with Eckart's tunnelling. That is in series with their meeting, as hard spheres 5 Å across, and with the products' parting, by detailed balance with such a meeting (or for a single product, with its falling apart at kT/h). They're forward rates, in the limit of high pressure, with any complex in a steady state. An error of 10 kJ/mol changes one eightfold at 300 °C. The shared entropies' error can be tenfold too, and isn't in the spread."}, "known_errors": ["Against measurements on small molecules, ωB97M-V missed three of our five marks. Its reaction enthalpies are off by 7 kJ/mol on average (8%) in 27 cases with no transition metal, which passed, and by 20 (24%) in 14 with one, which missed. Its 16 rates of abstraction are off threefold on average, which passed. Its 12 other rates are off twentyfold, and their changes between like cases by 106%, which missed. The worst are its only two of transition metals: Ti(NMe2)4 with NH3 is ten million times too slow, for no known reason, and Fe(CO)4 with H2, which changes spin, 20,000 times too fast. Its 20 activation energies are off by 7 kJ/mol (42%), which missed. In that order CCSD(T), which lacks that Ti case, is off by 6%, 16%, elevenfold, eightfold and 21%. Four more cases have no calculated rate. Nearly all the rates are of silanes and germanes, and none is of Mo, W, Ru, Rh or Ir, nor of an exchange between centres, a silylation, an addition to an oxo or a transfer of O.", "In 47 random cases with a rate, most of them small, a separate search from other random starts gave one over ten times higher in 1 (2%), by 300,000 times, and over ten times lower in 2.", "DFT refines only the potential's lowest saddle for a stage, unless that fails. "], "molecules": {"Sc(N(CH3)2)3": {"spin": "singlet", "reacting_bonds": ["Sc–N 2.00 Å, order 0.88"], "charges_e": ["Sc +0.68"], "dipole_D": 0.02, "symmetry_number": 6}, "N2H4": {"spin": "singlet", "reacting_bonds": ["H–N 1.02 Å, order 0.99"], "dipole_D": 2.04, "symmetry_number": 2}, "Sc(N(CH3)2)2(NH2NH)": {"spin": "singlet", "reacting_bonds": ["Sc–N 2.02 Å, order 0.71; summed over that group's 2 donor atoms, 1.11"], "charges_e": ["Sc +0.63"], "dipole_D": 2.58, "symmetry_number": 1}, "HN(CH3)2": {"spin": "singlet", "reacting_bonds": ["H–N 1.01 Å, order 0.98"], "dipole_D": 1.07, "symmetry_number": 1}}, "reaction_enthalpy_at_298_K_kJ_mol": {"ωB97M-V": -52.2, "PW6B95-D3(BJ)": -50.6, "PBE0-D3(BJ)": -48.2, "r²SCAN-D4": -50.6, "range": "4.0 kJ/mol, 8% of their mean size", "signs": "agree"}, "of_which_zero_point_kJ_mol": 0.9, "reaction_entropy_at_298_K_J_mol_K": 18.1, "ωB97M-V_reaction_free_energy_at_1_bar_kJ_mol": {"100 °C": -59.2, "200 °C": -61.3, "300 °C": -63.6, "400 °C": -65.9}, "paths": [{"whole_spin": "singlet", "tries": 208, "path": "The lowest found. A lower one may exist.", "stages": [{"saddle_between": "the reactants' complex and the products' complex, by descents on the potential, whose saddle is like this one", "imaginary_mode_cm-1": "1220i", "enthalpy_over_the_free_reactants_at_298_K_kJ_mol": {"ωB97M-V": -75.2, "PW6B95-D3(BJ)": -70.1, "PBE0-D3(BJ)": -80.0, "r²SCAN-D4": -87.1, "range": "17.0 kJ/mol, 22% of their mean size", "signs": "agree"}, "of_which_zero_point_kJ_mol": -6.7, "entropy_at_298_K_J_mol_K": -169.8, "parting": ["Sc–N 2.17 Å, order 0.55", "H–N 1.25 Å, order 0.52"], "forming": ["Sc–N 2.28 Å, order 0.34; summed over that group's 2 donor atoms, 0.66", "H–N 1.38 Å, order 0.38"], "charge_on_the_first_reactants_atoms_e": -0.13, "structure_Å": "Sc 0.00 0.00 0.00; C 2.35 1.58 1.28; H 2.61 1.58 2.35; H 2.90 0.75 0.81; H 2.74 2.52 0.85; N 0.92 1.43 1.06; C 0.17 2.50 1.69; H 0.35 2.56 2.78; H -0.91 2.35 1.54; H 0.43 3.50 1.27; C -1.77 1.96 -1.74; H -2.78 2.08 -2.20; H -1.78 2.49 -0.77; H -1.05 2.49 -2.40; N -1.41 0.57 -1.55; C -1.45 -0.19 -2.79; H -2.45 -0.17 -3.26; H -0.73 0.21 -3.54; H -1.17 -1.24 -2.61; C 1.53 -2.72 -0.83; H 2.57 -2.98 -0.53; H 1.38 -3.16 -1.84; H 0.85 -3.24 -0.14; N 1.28 -1.30 -0.80; C 2.13 -0.56 -1.71; H 3.21 -0.63 -1.46; H 2.01 -0.89 -2.77; H 1.87 0.52 -1.69; N -1.51 -1.54 0.86; H -1.38 -1.81 1.83; H -1.99 -2.29 0.36; N -2.14 -0.26 0.74; H -2.10 0.08 -0.46; H -3.00 -0.19 1.27"}], "lowest_complexes_found": [{"what": "the products' complex", "enthalpy_over_the_free_reactants_at_298_K_kJ_mol": {"ωB97M-V": -162.1, "PW6B95-D3(BJ)": -154.9, "PBE0-D3(BJ)": -154.5, "r²SCAN-D4": -158.7, "range": "7.6 kJ/mol, 5% of their mean size", "signs": "agree"}, "entropy_at_298_K_J_mol_K": -158.3, "parting": ["Sc–N 2.31 Å, order 0.32", "H–N 3.13 Å, order 0.00"], "forming": ["Sc–N 2.05 Å, order 0.70; summed over that group's 2 donor atoms, 1.07", "H–N 1.02 Å, order 0.94"], "charge_on_the_first_reactants_atoms_e": 0.04}, {"what": "the reactants' complex", "enthalpy_over_the_free_reactants_at_298_K_kJ_mol": {"ωB97M-V": -113.3, "PW6B95-D3(BJ)": -108.3, "PBE0-D3(BJ)": -112.5, "r²SCAN-D4": -115.2, "range": "6.9 kJ/mol, 6% of their mean size", "signs": "agree"}, "entropy_at_298_K_J_mol_K": -154.6, "parting": ["Sc–N 2.04 Å, order 0.77", "H–N 1.02 Å, order 0.97"], "forming": ["Sc–N 2.33 Å, order 0.36; summed over that group's 2 donor atoms, 0.41", "H–N 2.28 Å, order 0.03"], "charge_on_the_first_reactants_atoms_e": -0.24}]}], "rates": {"°C": [100, 200, 300, 400], "log10_rate_constant_cm3_per_molecule_and_s": {"ωB97M-V": [-9.4, -9.3, -9.3, -9.4], "PW6B95-D3(BJ)": [-9.4, -9.3, -9.4, -9.6], "PBE0-D3(BJ)": [-9.4, -9.3, -9.3, -9.3], "r²SCAN-D4": [-9.4, -9.3, -9.3, -9.3], "range": [0.0, 0.0, 0.1, 0.3]}, "ωB97M-V_log10_chance_per_collision": [0.0, 0.0, 0.0, -0.2], "ωB97M-V_limited_at_300_°C_by": "the reactants' meeting, so this is only a ceiling, and the need to line up can make the real rate far lower", "ωB97M-V_tunnelling_factor_at_the_highest_saddle": [1.0, 1.0, 1.0, 1.0]}, "doubts": ["Some of these results are doubtful; see the notes after them."], "notes_on_the_results": {"doubts": ["Its highest saddle lies below the free reactants in electronic energy, where transition-state theory overstates the rate. No barrier was sought on the way into the complex before it."]}, "run_times": ["search over shapes, conformers and spins, with the learned potential OrbMol-v2 (28 atoms): 89 s on 16 vCPUs (AMD EPYC).", "ωB97X-D3(BJ) relaxations and vibrations, and single points in four functionals, in PySCF, 2 runs (24 to 28 atoms): 1,358 to 1,574 s each on 16 vCPUs (AMD EPYC).", "search over shapes, conformers and spins, with the learned potential OrbMol-v2, 3 runs (6 to 24 atoms): 16 to 98 s each on 4 vCPUs (AMD EPYC).", "ωB97X-D3(BJ) relaxations and vibrations, and single points in four functionals, in PySCF, 2 runs (6 to 10 atoms): 35 to 95 s each on 4 vCPUs (AMD EPYC).", "search for a reaction's path, with the learned potential OrbMol-v2, 2 runs (34 atoms): 986 to 1,893 s each on 16 vCPUs (AMD EPYC, Intel Xeon).", "ωB97X-D3(BJ) saddle search and vibrations, and single points in four functionals, in PySCF (34 atoms): 5,841 s on 16 vCPUs (Intel Xeon).", "ωB97X-D3(BJ) relaxation of a complex, its vibrations, and single points in four functionals, in PySCF, 2 runs (34 atoms): 4,304 to 6,198 s each on 16 vCPUs (Intel Xeon)."]}